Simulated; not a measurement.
{"formula": "Mg5Pt6Au", "space_group": "Immm", "property": "plasma frequency and Fermi velocity", "method": {"name": "r²SCAN", "program": "The DFT code and BoltzTraP2 26.3.1", "known_error": "In our tests on 28 metals, its plasma frequencies missed the measured ones by 13% in the median and were mostly too high, most of all in the magnets Fe and FeSn, at 1.7 and 2.6 times the measured."}, "notes": ["BoltzTraP2 interpolated the bands from 1272 irreducible k-points. The sums over the Fermi surface are at 300 K, without spin–orbit coupling. The plasma frequency is Drude's, unscreened. All electrons are taken to have one mean free path λ, which isn't calculated. Correlations that make electrons heavier are left out."], "values": {"plasma_frequency_eV": 5.81, "rms_fermi_velocity_1e5_m_per_s": 8.78, "resistivity_times_mean_free_path_1e-16_ohm_m2": 13.4, "lowest_plasma_frequency_eV": 5.36, "highest_plasma_frequency_eV": 6.45, "resistivity_times_mean_free_path_along_best_axis_1e-16_ohm_m2": 11.2, "resistivity_times_mean_free_path_along_worst_axis_1e-16_ohm_m2": 15.5}, "structure": {"cell": {"a": 4.116, "b": 7.365, "c": 12.345}, "sites": [["Mg", "2a", 0, 0, 0], ["Mg", "4i", 0, 0, 0.3432], ["Mg", "4j", 0.5, 0, 0.1709], ["Pt", "4h", 0, 0.2664, 0.5], ["Pt", "8l", 0, 0.2418, 0.1686], ["Au", "2d", 0.5, 0, 0.5]], "relaxed_in": "r²SCAN", "starting_structure": "a guess, made by putting other elements into another crystal's structure, and relaxing or resizing it with learned potentials"}, "ground_state": {"method": "r²SCAN", "program": "dft", "energy_above_hull_meV_per_atom": 10, "magnetic_order": "none"}, "notes_on_the_results": {"notes": ["The plasma frequency is 6.45 eV along b, 5.55 along a and 5.36 along c, with a root mean square of 5.81. On their own k-mesh, these sums have 0.26 states per eV and atom at the Fermi level.", "The resistivity times λ is 11.2 × 10⁻¹⁶ Ω m² along b, 14.4 along a and 15.5 along c, with a harmonic mean of 13.4."]}, "run_times": {"this_property": ["r²SCAN single point with band energies, 8 runs (12 atoms, 240 k-points): from 11 s (bands at 77 k-points) to 27 s (bands at 636 k-points) on 16 vCPUs (AMD EPYC), summing to 2.6 min.", "BoltzTraP2, band interpolation and Boltzmann transport, 4 runs (12 atoms, 6 bands): from 9 s (77 irreducible k-points) to 19 s (1,272 irreducible k-points) on 4 vCPUs (AMD EPYC), summing to 53 s.", "Together these used 45 vCPU-minutes."]}}